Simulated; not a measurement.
{"property": "ideal tensile strength", "host": "ZnGa2O4", "host_structure": "spinel", "load": "tension along [1 1 1]", "series": ["Ideal strengths of spinel ZnGa2O4", "The ideal strength of spinel crystals in tension along [1 1 1]"], "definition": "The crystal is stretched along [1 1 1], which is z, with its atoms and the other five stresses relaxed. The x axis is along [1 -1 0]. The ideal strength is the first peak of the true stress against the engineering strain, along a path that keeps the cell's periodicity and the symmetry that the load leaves. It is an upper bound for a crystal with no defects, and real ones usually fail far below it.", "method": "r²SCAN, PBEsol and RPBE each relaxed the crystal and followed its own path, in VASP 6.6.1 (a patched build), in a cell of 14 atoms with 128 k-points and Gaussian smearing of 0.07 eV. All values are from plane waves to 600 eV and the PAW datasets Zn_GW, Ga_h and O_GW_new. Stresses were corrected for the basis's Pulay stress. An optimiser of ours relaxed whatever the load's symmetry leaves free, until what was left should change the stress by about 1% or 0.02 GPa, though a point, even the peak, can be some 6% high where the crystal is about to give way. The highest point was then nudged, within that symmetry, and relaxed again more tightly. A fall of under 2% or 0.03 GPa isn't counted as a peak. The peak is the highest calculated point, so its strain can be off by half a step, and its stress can be about 2% low. HSE06 is a single point at r²SCAN's peak, on 27 k-points. Its stress is the slope of its energy along that path, with r²SCAN's change to the finer mesh added, so it only estimates its own peak. The runs had no spin. r²SCAN's path was tested near its highest stress, and further back if it was unstable there. The test took the phonons by finite displacements (Phonopy), at the 2 wavevectors of a supercell of 28 atoms with 32 k-points, and long waves in every direction from the elastic constants under that stress. It misses instabilities at other wavevectors, and any that has healed by that strain. Wavevectors are in the conventional cell's reciprocal vectors. Gaps are those on the k-mesh. There is no spin–orbit coupling, zero-point motion or temperature.", "known_errors": "On the cases calculated so far, the main method missed its check against published measurements, most of them taken from abstracts or at second hand: the limit in tension should be at least the strength of the best whiskers, nanowires and sheets, and was 2.4 times that at the median of 31 axes. But it was over 10% below in 5, mostly fcc metals along [1 1 0], whose measurements are themselves doubtful. Over all, the order was right in 84% of the pairs whose measurements differ by over 30%. In a sample of cases, a finer k-mesh with less smearing moved most peaks by under 1%, but several metals' by up to 7%. Where a curve pauses, the mesh can also decide whether that pause counts as the first peak, and so change the value severalfold. Single points in a second code, our DFT code, on the same structures gave most peak stresses within 2%, and all over 1 GPa within 6%. Where PBEsol's peak was estimated in the same way as HSE06's, as a test, it missed that functional's own by 1% at the median, but by over 10% in a few cases.", "peak_stress_GPa": {"r2SCAN": 29.5, "PBEsol": 27.3, "RPBE": 19.8, "HSE06": 28.1}, "agreement": "The methods span 9.7 GPa, or 37% of their mean size.", "strain_at_the_peak_percent": {"r2SCAN": 12.5, "PBEsol": 12.1, "RPBE": 10.0}, "how_the_path_ends": {"r2SCAN, PBEsol and RPBE": "The stress passes through a smooth peak."}, "earlier_instability": "In r²SCAN no tested phonon or long wave is clearly unstable at a strain of 11.2%, where the stress is 98% of its highest.", "peak_stress_over_modulus_under_this_load_r2SCAN": 0.103, "unstrained_crystal": {"space_group": "Fd-3m (227)", "conventional_cell_to_which_the_indices_refer": {"r2SCAN": {"a_ang": 8.342}, "PBEsol": {"a_ang": 8.348}, "RPBE": {"a_ang": 8.535}}, "modulus_under_this_load_from_the_elastic_constants_r2SCAN_GPa": 288, "the_same_from_a_parabola_through_the_path's_first_three_points_r2SCAN_GPa": 295, "structure_r2SCAN": {"cell_ang": [[-2.949, -1.703, 4.816], [2.949, -1.703, 4.816], [0.0, 3.406, 4.816]], "atoms_ang": ["Zn 0.000 0.000 0.000", "Zn 0.000 0.000 3.612", "Ga 0.000 0.000 9.031", "Ga 0.000 -1.703 6.622", "Ga -1.475 0.851 6.622", "Ga 1.475 0.851 6.622", "O 0.000 0.000 5.585", "O 0.000 1.546 7.771", "O 1.339 -0.773 7.771", "O -1.339 -0.773 7.771", "O 0.000 -1.546 10.290", "O 0.000 0.000 12.476", "O -1.339 0.773 10.290", "O 1.339 0.773 10.290"]}}, "path_r2SCAN": {"columns": ["strain_percent", "stress_GPa", "energy_meV_per_atom", "volume_change_percent", "strain_along_x_percent", "strain_along_y_percent", "the_Zn–O_bond_that_stretches_most_ang", "gap_eV"], "rows": ["0.0 | -0.04 | 0.0 | 0.0 | 0.0 | 0.0 | 1.973 | 3.18", "1.0 | 2.92 | 0.9 | 0.5 | -0.2 | -0.2 | 1.985 | 3.12", "2.5 | 7.36 | 5.9 | 1.3 | -0.6 | -0.6 | 2.003 | 3.01", "5.0 | 14.6 | 23.4 | 2.7 | -1.1 | -1.1 | 2.04 | 2.81", "7.5 | 21.4 | 51.8 | 4.1 | -1.6 | -1.6 | 2.094 | 2.58", "10.0 | 27.3 | 89.6 | 5.9 | -1.9 | -1.9 | 2.177 | 2.33", "11.2 | 28.8 | 111.5 | 7.0 | -1.9 | -1.9 | 2.269 | 2.21", "12.5 | 29.5 | 134.3 | 8.2 | -1.9 | -1.9 | 2.37 | 2.11", "13.8 | 28.6 | 156.8 | 9.7 | -1.8 | -1.8 | 2.514 | 2.06", "15.0 | 27.7 | 178.5 | 11.2 | -1.7 | -1.7 | 2.657 | 2.02"]}, "tests_of_stability_r2SCAN": {"columns": ["strain_percent", "lowest_phonon", "stiffness_of_the_softest_long_wave_GPa"], "rows": ["11.2 | 2.09 THz at q = (0.5, 0.5, 0.5) | 30.8"]}, "path_PBEsol_strain_percent_and_stress_GPa": "0.0 -0.02; 1.0 2.77; 2.5 6.94; 5.0 13.7; 7.5 20.2; 10.0 25.5; 11.2 26.8; 12.1 27.3; 12.5 27.3; 13.1 26.6; 13.8 25.7; 15.0 24.4", "path_RPBE_strain_percent_and_stress_GPa": "0.0 0.02; 1.0 2.54; 2.5 6.24; 5.0 12.1; 7.5 17.2; 8.8 18.9; 10.0 19.8; 11.2 19.4; 12.5 18.5", "at_the_highest_stress_r2SCAN": {"space_group": "R-3m (166)", "stresses_xx_yy_zz_yz_xz_xy_GPa_tension_positive": [0.01, 0.01, 29.5, 0.0, 0.0, 0.0], "bonds_in_the_cell_with_their_lengths_unstrained_and_here_ang": ["2 Zn–O: 1.97 to 2.37", "18 Ga–O: 1.99 to 2.06", "6 Zn–O: 1.97 to 1.96", "6 Ga–O: 1.99 to 1.96"], "structure": {"cell_ang": [[-2.893, -1.67, 5.418], [2.893, -1.67, 5.418], [0.0, 3.34, 5.418]], "atoms_ang": ["Zn 0.000 0.000 0.014", "Zn 0.000 0.000 4.050", "Ga 0.000 0.000 10.159", "Ga 0.000 -1.670 7.450", "Ga -1.446 0.835 7.450", "Ga 1.446 0.835 7.450", "O 0.000 0.000 6.420", "O 0.000 1.514 8.756", "O 1.311 -0.757 8.756", "O -1.311 -0.757 8.756", "O 0.000 -1.514 11.563", "O 0.000 0.000 13.899", "O -1.311 0.757 11.563", "O 1.311 0.757 11.563"]}}, "gaps_there_on_HSE06's_mesh_eV": {"HSE06": 3.24, "r2SCAN": 2.13}, "run_times": ["r²SCAN relaxation of the crystal, in VASP (14 atoms): 299 s on 32 vCPUs (AMD EPYC).", "r²SCAN relaxations along the path, in VASP (14 atoms): 1,281 s on 32 vCPUs (AMD EPYC).", "HSE06 single point at the peak, in VASP (14 atoms): 1,730 s on 32 vCPUs (AMD EPYC).", "r²SCAN single point at the peak, in VASP (14 atoms): 55 s on 32 vCPUs (AMD EPYC).", "r²SCAN phonons and stiffness of the unstrained crystal, in VASP (14 atoms): 2,085 s on 32 vCPUs (AMD EPYC).", "r²SCAN phonons and stiffness of the strained crystal, in VASP (28 atoms): 7,922 s on 32 vCPUs (AMD EPYC).", "PBEsol relaxation of the crystal, in VASP (14 atoms): 38 s on 32 vCPUs (AMD EPYC).", "PBEsol relaxations along the path, in VASP (14 atoms): 403 s on 32 vCPUs (Intel Xeon).", "RPBE relaxation of the crystal, in VASP (14 atoms): 52 s on 32 vCPUs (AMD EPYC).", "RPBE relaxations along the path, in VASP (14 atoms): 368 s on 32 vCPUs (AMD EPYC)."]}